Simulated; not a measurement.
{"series": "On the fivefold site of the (01-12) face of a trifluoride of corner-sharing octahedra, a metal atom takes 2 PMe₃", "what_changes": "the compound", "about": "These values are gathered from the members' own records, and the series may have further members that aren't given here. A pair of members is compared in the methods that have both. The methods disagree on it if two put it in opposite orders, each by more than any stated margin, and it's otherwise too close to tell if one is within that margin. Signs are counted likewise. A percentage is null where the mean size is within the margin. Agreement between methods doesn't show that they're right.", "quantities": [{"quantity": "the energy of the whole removal from this site, in eV", "methods_and_checks": ["A model of a step in thermal atomic layer etching. Materials and reagents are varied systematically, so this pair needn't be a known or workable etch. Each value is the energy of its equation's right side less the left, so a large positive one is a very unfavourable step. What isn't in square brackets is a gas. Each gas is the one written molecule, though some would condense or form dimers, as those of Al and Ga do strongly. Plane-wave PAW DFT, with no zero-point terms. Learned potentials proposed the structures, r²SCAN+rVV10 converged them, and any other method is a single point on those. RPBE has no dispersion term, so can put a state that dispersion binds, as it does a large adsorbed molecule, far too high. This sort of step hasn't been checked against measurements on surfaces. With two or more ligands on the atom, one search alone can miss a far lower form. "], "members": [{"member": "AlF₃", "note": "[surface] + 2 PMe₃ → [vacancy] + AlF₃(PMe₃)₂. In r²SCAN+rVV10 the vacancy can heal by 0.7 eV.", "r²SCAN+rVV10": 3.36, "HSE06-D3(BJ)": 2.93, "rev-vdW-DF2": 2.69, "RPBE": 1.63, "ωB97M-V": 3.35}, {"member": "GaF₃", "note": "[surface] + 2 PMe₃ → [vacancy] + GaF₃(PMe₃)₂. In r²SCAN+rVV10 the vacancy can heal by 1.1 eV.", "r²SCAN+rVV10": 2.12, "HSE06-D3(BJ)": 1.73, "rev-vdW-DF2": 1.41, "RPBE": 0.55, "ωB97M-V": 2.17}], "agreement": {"margin": 0.03, "all methods but RPBE": {"on_each_member's_sign": {"agree": 2, "disagree": 0}, "on_each_pair's_order": {"agree": 1, "disagree": 0}}, "all methods": {"on_each_member's_sign": {"agree": 2, "disagree": 0}, "on_each_pair's_order": {"agree": 1, "disagree": 0}}, "HSE06-D3(BJ) against r²SCAN+rVV10": {"on_each_member's_sign": {"agree": 2, "disagree": 0}, "on_each_pair's_order": {"agree": 1, "disagree": 0}, "mean_difference": -0.41, "mean_absolute_difference_as_percent_of_the_mean_size": 15.0, "mean_absolute_difference_in_changes_between_members_as_percent_of_their_mean_size": 3.2}, "rev-vdW-DF2 against r²SCAN+rVV10": {"on_each_member's_sign": {"agree": 2, "disagree": 0}, "on_each_pair's_order": {"agree": 1, "disagree": 0}, "mean_difference": -0.69, "mean_absolute_difference_as_percent_of_the_mean_size": 25.2, "mean_absolute_difference_in_changes_between_members_as_percent_of_their_mean_size": 3.2}, "ωB97M-V against r²SCAN+rVV10": {"on_each_member's_sign": {"agree": 2, "disagree": 0}, "on_each_pair's_order": {"agree": 1, "disagree": 0}, "mean_difference": 0.02, "mean_absolute_difference_as_percent_of_the_mean_size": 1.1, "mean_absolute_difference_in_changes_between_members_as_percent_of_their_mean_size": 4.8}, "RPBE against r²SCAN+rVV10": {"on_each_member's_sign": {"agree": 2, "disagree": 0}, "on_each_pair's_order": {"agree": 1, "disagree": 0}, "mean_difference": -1.65, "mean_absolute_difference_as_percent_of_the_mean_size": 60.2, "mean_absolute_difference_in_changes_between_members_as_percent_of_their_mean_size": 12.9}}}, {"quantity": "the energy of the whole removal from the bulk crystal, in eV", "methods_and_checks": ["A model of a step in thermal atomic layer etching. Materials and reagents are varied systematically, so this pair needn't be a known or workable etch. Each value is the energy of its equation's right side less the left, so a large positive one is a very unfavourable step. What isn't in square brackets is a gas. Each gas is the one written molecule, though some would condense or form dimers, as those of Al and Ga do strongly. Plane-wave PAW DFT, with no zero-point terms. Learned potentials proposed the structures, r²SCAN+rVV10 converged them, and any other method is a single point on those. RPBE has no dispersion term, so can put a state that dispersion binds, as it does a large adsorbed molecule, far too high. This sort of step hasn't been checked against measurements on surfaces. With two or more ligands on the atom, one search alone can miss a far lower form. "], "members": [{"member": "AlF₃", "note": "[Al's share of the crystal] + 2 PMe₃ → AlF₃(PMe₃)₂.", "r²SCAN+rVV10": 1.1, "HSE06-D3(BJ)": 0.84, "rev-vdW-DF2": 0.77, "RPBE": 0.21, "ωB97M-V": 1.14}, {"member": "GaF₃", "note": "[Ga's share of the crystal] + 2 PMe₃ → GaF₃(PMe₃)₂.", "r²SCAN+rVV10": 0.29, "HSE06-D3(BJ)": 0.03, "rev-vdW-DF2": -0.11, "RPBE": -0.6, "ωB97M-V": 0.37}], "agreement": {"margin": 0.03, "all methods but RPBE": {"on_each_member's_sign": {"agree": 1, "disagree": 1}, "on_each_pair's_order": {"agree": 1, "disagree": 0}}, "all methods": {"on_each_member's_sign": {"agree": 1, "disagree": 1}, "on_each_pair's_order": {"agree": 1, "disagree": 0}}, "HSE06-D3(BJ) against r²SCAN+rVV10": {"on_each_member's_sign": {"agree": 1, "disagree": 0, "too_close_to_tell": 1}, "on_each_pair's_order": {"agree": 1, "disagree": 0}, "mean_difference": -0.26, "mean_absolute_difference_as_percent_of_the_mean_size": 37.4, "mean_absolute_difference_in_changes_between_members_as_percent_of_their_mean_size": 0.0}, "rev-vdW-DF2 against r²SCAN+rVV10": {"on_each_member's_sign": {"agree": 1, "disagree": 1}, "on_each_pair's_order": {"agree": 1, "disagree": 0}, "mean_difference": -0.365, "mean_absolute_difference_as_percent_of_the_mean_size": 52.5, "mean_absolute_difference_in_changes_between_members_as_percent_of_their_mean_size": 8.6}, "ωB97M-V against r²SCAN+rVV10": {"on_each_member's_sign": {"agree": 2, "disagree": 0}, "on_each_pair's_order": {"agree": 1, "disagree": 0}, "mean_difference": 0.06, "mean_absolute_difference_as_percent_of_the_mean_size": 8.6, "mean_absolute_difference_in_changes_between_members_as_percent_of_their_mean_size": 4.9}, "RPBE against r²SCAN+rVV10": {"on_each_member's_sign": {"agree": 1, "disagree": 1}, "on_each_pair's_order": {"agree": 1, "disagree": 0}, "mean_difference": -0.89, "mean_absolute_difference_as_percent_of_the_mean_size": 128.1, "mean_absolute_difference_in_changes_between_members_as_percent_of_their_mean_size": 0.0}}}]}